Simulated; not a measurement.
{"formula": "Cu4MnS5", "space_group": "I-4", "property": "magnetic ground state among collinear orders", "method": {"name": "r²SCAN", "program": "dft", "known_error": "On metals of V to Ni other than oxides and halides in our tests, it told rightly whether a magnet has a net moment or is an antiferromagnet in 82 of 96, made strong magnets' net moments 14% too large on average, and gave moments to 13 of 22 that have no magnetic order. Its competing phases and elements may have used any of our builds. Put on one zero, their energies agreed within 0.13 meV per atom in nine of ten, but about one magnetic run in fifty ended in another state."}, "notes": ["The moments are spins alone, and a site's is that within a sphere whose radius is about 0.4 of its atom's shortest bond.", "A label such as S2 counts that element's sites, in the structure's order.", "Plain r²SCAN's moments in the antiferromagnetic metals that we tested were about right where the measured ones are large, but 1 to 2 μB too high where those are about 2 μB or less. Plain r²SCAN also gives moments, small or large, to many metals that have no magnetic order.", "Without a U, r²SCAN can turn an insulating sulfide or selenide with moments into a metal, as r²SCAN did GaV₄S₈ in our tests, though most such metals had no gap in HSE06 either."], "caution": "Some of these results are doubtful; see the notes after them.", "structure": {"cell": {"a": 8.217, "c": 5.251}, "sites": [["Cu", "8g", 0.0988, 0.3023, 0.4975], ["Mn", "2a", 0, 0, 0], ["S", "2c", 0, 0.5, 0.25], ["S", "8g", 0.1011, 0.7983, 0.7483]], "relaxed_in": "r²SCAN", "starting_structure": "a guess, made by putting other elements into another crystal's structure, and relaxing or resizing it with learned potentials"}, "values": {"magnetic_order": "antiferromagnetic", "kind_of_order_is_decided_in_this_method": true, "net_moment_μB_per_formula_unit": 0.0, "site_moments_μB": {"Cu": [0.16, -0.16, 0.08, -0.08], "Mn": [3.46, -3.46], "S2": [0.1, -0.1]}, "list_of_orders": [{"order": "the ground state's order (spins opposed in none of the Mn–Mn pairs at 5.27 Å and half at 6.38 Å)", "energy_meV_per_magnetic_atom": -35}, {"order": "spins opposed in all of the Mn–Mn pairs at 5.27 Å and half at 6.38 Å", "energy_meV_per_magnetic_atom": -10.7}, {"order": "parallel spins", "energy_meV_per_magnetic_atom": 0}, {"order": "spins opposed in none of the Mn–Mn pairs at 5.27 Å and all at 6.38 Å", "energy_meV_per_magnetic_atom": 2.5}]}, "ground_state": {"method": "r²SCAN", "program": "dft", "energy_above_hull_meV_per_atom": 21}, "notes_on_the_results": {"notes": ["By their coarse meshes of k-points, the list's energies can be several meV off.", "Spins are parallel out to 5.25 Å, and opposed in half of the Mn–Mn pairs at 6.38 Å and in all at 8.22 Å. The spins form alternating (110) layers, 5.8 Å apart.", "This is the lowest state found from six collinear starts. The list's distances and energies, per Mn, are from rougher runs with fewer k-points, on the structure relaxed from parallel spins. With the two compared states relaxed and with the full k-points, this state lies 44 meV per Mn below parallel spins.", "In its magnetic order, a distortion strains the crystal by up to 0.5% and shifts atoms by up to 0.02 Å, which is averaged out in the structure that is given."]}}